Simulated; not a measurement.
{"material": "P6/mmm TaB₂(0001) on R-3m Sr₃P₂O₈(0001)", "family": "metals on semiconductors and insulators", "design": {"substrate": "Sr3P2O8", "film": "TaB2", "fit": 1}, "method": "One abrupt interface between two stoichiometric slabs in vacuum, at 0 K, with the film strained to the substrate. Indices are on the axes of each space group's standard setting. Each crystal was relaxed beforehand in r²SCAN+rVV10 in VASP. The learned potential PET-MAD ranked its faces and endings, and with D3 chose the arrangement, and but for magnetic metals and some other magnets set the film's thinning and inner displacements and each slab's far face, which DFT holds as they are. r²SCAN+rVV10 in our DFT code (PAW, 480 eV, dipole correction) relaxed up to 6 Å on each side of the interface, and the same atoms of each slab alone, for up to three pairs of endings. The values are those of the pair with the highest work of separation less the cost of its two cuts, which is the potential's less what the bare slabs gain in DFT. Band edges are those of the unstrained bulk crystals in HSE06, plus any spin–orbit shift from r²SCAN in VASP, lined up by the atoms' potentials in each slab's middle, and followed to the interface along any field there.", "check_against_measurements": {"summary": "The barriers were compared with published measurements on 249 pairs, whatever face was measured and with a pair's two barriers related by its measured gap, and were 0.45 eV off for electrons and 0.53 for holes (root mean square), with the largest misses on wide gaps. Their differences between two substrates under one metal beat predicting none, though for electrons only narrowly without the gaps of over 5 eV, but those between two metals on one substrate didn't: they were 0.44 eV off against 0.38, though 70% of those measured at 0.2 eV or more had the right sign. The works were compared with those of 62 pairs, mostly from liquid drops on ceramics or glass and then raised by 28% (the median by which the solid metals' calculated surface energies exceed their liquids' measured surface tensions), and were 0.76 J/m² too high on average, most of all on nitrides, SiC and diamond, and their differences were worse than predicting none (1.04 against 0.54 J/m²). The dipole is unchecked. Where two metals' barriers were calculated to differ by 0.65 eV or more, the measured difference was typically a third of that, so a ranking of metals is the calculation's, and may not hold in real contacts. The 25 electron barriers that were calculated at 0.6 eV or less, with 1.5 eV or more for holes, were 0.5 eV too low on average. About a fifth of the library was added after this comparison: most of its magnets, ordered alloys and semimetals, every crystal of over 24 atoms, and those with Pr, Nd or a noble gas. Eleven electron barriers with those metals, seven of them Cr's, were then 0.77 eV off, or 0.43 without Cr on BN, which was 2.2 eV too low. Three more were stopped unfinished.", "properties": {"electron barrier": {"bar": "missed, with an error in a change of substrate of 0.63 eV, against a bar of 0.40 and 1.31 for predicting no change", "least_change_taken_as_resolved": "0.65 eV"}, "hole barrier": {"bar": "missed, with an error in a change of substrate of 0.80 eV, against a bar of 0.40 and 1.71 for predicting no change", "least_change_taken_as_resolved": "0.8 eV"}}, "failed": {"a barrier's change between two metals on one substrate": "an error of 0.44 eV, against a bar of 0.40 and 0.38 for predicting no change", "work of separation": "an error in a change of 1.04 J/m², against a bar of 0.45 and 0.54 for predicting no change"}}, "known_limit": "Against measurements of liquid metals on crystals with a gap, this method's works of separation did worse than predicting no change. They are those of ideal, clean faces, and can be many times the measured ones, above all on diamond, SiC and nitrides. Our DFT code often warns that a k-mesh, which is shifted off Γ, lacks the crystal's symmetry. For 107 bulk crystals with that warning, the HSE06 gaps were within 0.1 eV of VASP's. Its effect on the slabs is untested.", "warnings": ["Nothing tests how far the two crystals would react in time, or whether this interface could be grown. Other faces, endings or oxygen contents can give very different values."], "substrate": {"formula": "Sr3P2O8", "space_group": "R-3m", "lattice_lengths_A": [5.363, 5.363, 19.742], "face": "(0001)", "cells_in_the_ending": 1, "outer_planes_before_relaxing": "Sr, O₃ at 0.5 Å, P at 1.1 Å, SrO₂ at 2.5 Å", "on_the_relaxed_bare_face": "each element's outermost atom lies at a depth of 0.0 Å for Sr, 0.4 Å for O and 0.9 Å for P", "hse06_gap_eV": 7.53, "r2scan_rvv10_gap_without_spin_orbit_coupling_eV": 6.48, "spin_orbit_coupling_included": true, "bare_ionisation_energy_eV": 5.42, "bare_electron_affinity_eV": -2.12}, "film": {"formula": "TaB2", "space_group": "P6/mmm", "lattice_lengths_A": [3.082, 3.082, 3.31], "face": "(0001)", "cells_in_the_ending": 1, "outer_planes_before_relaxing": "B₂, Ta at 1.7 Å", "on_the_relaxed_bare_face": "each element's outermost atom lies at a depth of 0.0 Å for B and 1.7 Å for Ta", "note": "The lattice lengths are the unstrained crystal's, and the bare levels the strained film's.", "bare_work_function_eV": 6.31}, "fit": "3 cells of TaB₂(0001) on 1 of Sr₃P₂O₈(0001), with [01-10] along [1-210], in 24.9 Å² and 75 atoms; the film is strained by +0.5% and +0.5% in the plane and −0.2% along its normal", "values": {"electron_barrier_eV": 6.63, "hole_barrier_eV": 0.9, "work_of_separation_J_per_m2": 0.54, "shortest_distance_across_A": 3.26, "interface_dipole_eV": 1.8}, "standard_errors": {}, "definitions": {"electron_barrier_eV": "The substrate's conduction edge less the Fermi level.", "hole_barrier_eV": "The Fermi level less the substrate's valence edge.", "work_of_separation_J_per_m2": "The energy to part the interface into two relaxed slabs, with the film still strained.", "shortest_distance_across_A": "The shortest distance between an atom of the substrate and one of the film.", "interface_dipole_eV": "How far joining raises the film's levels against the substrate's, from where a common vacuum level puts them."}, "search": ["the learned potential PET-MAD, with D3's dispersion, relaxed 32 placings of 2 pairs of endings, and has a work of separation of 0.67 J/m² for this one", "Sr₃P₂O₈ ends, before relaxing and in one cell of its face, in Sr, O₃ at 0.5 Å, P at 1.1 Å, SrO₂ at 2.5 Å", "TaB₂ ends, before relaxing and in one cell of its face, in B₂, Ta at 1.7 Å"], "other_endings": ["in the same DFT with TaB₂ ending in Ta, B₂ at 1.7 Å, which ranks 0.10 J/m² behind: electron barrier 5.76 eV, hole barrier 1.77 eV, dipole +1.26 eV and work of separation 0.48 J/m², with a bare work function of 4.91 eV for TaB₂ and Ta–O nearest across (its joined cell's furthest atom, of Ta, moved 0.15 Å)"], "bonding": "shortest distance across 3.26 Å (B–Sr, the film's atom first); contacts within 1.17 times their covalent radii and 0.7 Å of both atoms' shortest: B–Sr 16.1 per nm² at 3.26 Å", "structure": {"cell_A": [[5.363, 0.0, 0.0], [-2.682, 4.645, 0.0], [0.0, 0.0, 46.08]], "symbols": "Sr O O O P O Sr O P O O O Sr Sr O O O P O Sr O P O O O Sr Sr O O O P O Sr O P O O O Sr Ta B B Ta B B Ta B B Ta B B Ta B B Ta B B Ta B B Ta B B Ta B B Ta B B Ta B B Ta B B", "substrate_atoms": 39, "positions_from_the_learned_potential_A": [[-2.68, 4.64, 7.02], [3.94, 2.27, 7.39], [1.43, 2.28, 7.39], [2.67, 0.1, 7.38], [2.68, 1.55, 7.92], [2.68, 4.64, 9.32], [0.0, 3.1, 9.33], [2.68, 1.54, 9.46], [2.68, 4.64, 10.86], [1.42, 3.92, 11.37], [-1.42, 3.91, 11.37], [0.0, 1.46, 11.36], [2.68, 1.55, 11.89], [-0.0, 3.1, 13.44], [1.26, 0.73, 13.98], [4.11, 0.73, 13.98], [2.68, 3.19, 13.98], [2.68, 4.64, 14.51], [0.0, 3.1, 15.88], [2.68, 1.55, 15.96], [2.68, 4.64, 16.04], [0.0, 3.1, 17.4], [-1.26, 2.37, 17.93], [1.26, 2.37, 17.93], [-0.0, 4.55, 17.93], [-2.68, 4.64, 18.47], [2.68, 1.55, 20.02], [1.26, 3.82, 20.52], [-1.26, 3.83, 20.5], [-0.01, 1.64, 20.51], [-0.01, 3.1, 21.04], [2.65, 1.55, 22.41], [-2.66, 4.64, 22.58], [-0.03, 3.09, 22.56], [2.68, 1.55, 23.96], [1.42, 0.83, 24.5], [3.93, 0.81, 24.47], [2.69, 2.99, 24.48], [-0.0, 3.1, 24.94], [2.66, 1.54, 39.06], [-0.92, 4.64, 37.52], [0.87, 1.54, 37.52], [2.66, 1.54, 35.85], [-0.91, 4.64, 34.2], [0.87, 1.54, 34.2], [2.66, 1.55, 32.55], [-0.92, 4.64, 30.91], [0.87, 1.54, 30.91], [2.66, 1.54, 29.27], [-0.91, 4.63, 27.65], [0.87, 1.55, 27.65], [-0.02, 3.09, 39.06], [4.45, 1.54, 37.52], [3.55, 3.09, 37.52], [-0.02, 3.09, 35.85], [4.45, 1.55, 34.2], [3.56, 3.09, 34.2], [-0.02, 3.09, 32.55], [4.45, 1.54, 30.92], [3.55, 3.09, 30.91], [-0.02, 3.09, 29.31], [4.46, 1.55, 27.65], [3.57, 3.09, 27.65], [2.66, 4.64, 39.06], [1.77, 3.09, 37.52], [0.87, 4.64, 37.52], [2.66, 4.64, 35.85], [1.77, 3.09, 34.2], [0.87, 4.64, 34.2], [2.66, 4.64, 32.55], [1.77, 3.09, 30.91], [0.87, 4.64, 30.91], [2.66, 4.64, 29.27], [1.76, 3.09, 27.65], [0.87, 4.63, 27.65]], "relaxed_positions_A": [[-2.68, 4.64, 7.02], [3.94, 2.27, 7.39], [1.43, 2.28, 7.39], [2.67, 0.1, 7.38], [2.68, 1.55, 7.92], [2.68, 4.64, 9.32], [0.0, 3.1, 9.33], [2.68, 1.54, 9.46], [2.68, 4.64, 10.86], [1.42, 3.92, 11.37], [-1.42, 3.91, 11.37], [0.0, 1.46, 11.36], [2.68, 1.55, 11.89], [0.0, 3.1, 13.44], [1.26, 0.73, 13.98], [4.11, 0.73, 13.98], [2.68, 3.19, 13.98], [2.68, 4.64, 14.51], [0.0, 3.1, 15.88], [2.68, 1.55, 15.96], [2.68, 4.64, 16.04], [0.0, 3.1, 17.4], [-1.26, 2.37, 17.93], [1.26, 2.37, 17.93], [0.0, 4.55, 17.93], [-2.68, 4.64, 18.47], [2.68, 1.55, 20.02], [1.26, 3.83, 20.55], [-1.26, 3.82, 20.54], [-0.0, 1.64, 20.55], [-0.0, 3.1, 21.06], [2.66, 1.55, 22.44], [-2.67, 4.64, 22.57], [-0.02, 3.1, 22.59], [2.68, 1.55, 23.99], [1.42, 0.83, 24.52], [3.93, 0.82, 24.5], [2.68, 3.0, 24.51], [-0.0, 3.1, 24.95], [2.66, 1.54, 39.1], [-0.91, 4.64, 37.55], [0.87, 1.54, 37.55], [2.66, 1.54, 35.88], [-0.91, 4.64, 34.23], [0.88, 1.54, 34.23], [2.66, 1.54, 32.58], [-0.91, 4.64, 30.94], [0.88, 1.54, 30.94], [2.66, 1.54, 29.32], [-0.9, 4.62, 27.69], [0.87, 1.56, 27.69], [-0.02, 3.09, 39.1], [4.45, 1.54, 37.55], [3.56, 3.09, 37.55], [-0.02, 3.09, 35.88], [4.45, 1.54, 34.23], [3.56, 3.09, 34.23], [-0.02, 3.09, 32.58], [4.45, 1.54, 30.94], [3.55, 3.09, 30.94], [-0.02, 3.09, 29.38], [4.46, 1.56, 27.68], [3.58, 3.09, 27.69], [2.66, 4.64, 39.1], [1.77, 3.09, 37.55], [0.87, 4.64, 37.55], [2.66, 4.64, 35.88], [1.77, 3.09, 34.23], [0.88, 4.64, 34.23], [2.66, 4.64, 32.58], [1.77, 3.09, 30.94], [0.88, 4.64, 30.94], [2.67, 4.64, 29.31], [1.75, 3.09, 27.69], [0.87, 4.63, 27.68]], "largest_force_eV_per_A": 0.033}, "run_times": ["structure search with the learned potential PET-MAD and D3 (75 atoms): 192 s on 16 vCPUs (Intel Xeon).", "r²SCAN+rVV10 potentials and edges of a bulk crystal in our DFT code (13 atoms): 6 s on 16 vCPUs (AMD EPYC).", "HSE06 band edges of a bulk crystal in our DFT code (13 atoms): 11 s on 16 vCPUs (AMD EPYC).", "r²SCAN+rVV10 relaxation of a slab in our DFT code, 5 runs (36 to 75 atoms): 47 to 185 s each on 16 vCPUs (AMD EPYC, Intel Xeon).", "r²SCAN+rVV10 single point of a slab in our DFT code, 5 runs (36 to 75 atoms): 30 to 237 s each on 16 vCPUs (AMD EPYC)."]}